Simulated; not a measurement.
{"material": "P6/mmm MgB₂(10-10) on Immm K₂PtS₂(011)", "family": "metals on semiconductors and insulators", "design": {"substrate": "K2PtS2", "film": "MgB2", "fit": 1}, "method": "One abrupt interface between two stoichiometric slabs in vacuum, at 0 K, with the film strained to the substrate. Indices are on the axes of each space group's standard setting. Each crystal was relaxed beforehand in r²SCAN+rVV10 in VASP. The learned potential PET-MAD ranked its faces and endings, and with D3 chose the arrangement, and but for magnetic metals and some other magnets set the film's thinning and inner displacements and each slab's far face, which DFT holds as they are. r²SCAN+rVV10 in our DFT code (PAW, 480 eV, dipole correction) relaxed up to 6 Å on each side of the interface, and the same atoms of each slab alone, for up to three pairs of endings. The values are those of the pair with the highest work of separation less the cost of its two cuts, which is the potential's less what the bare slabs gain in DFT. Band edges are those of the unstrained bulk crystals in HSE06, plus any spin–orbit shift from r²SCAN in VASP, lined up by the atoms' potentials in each slab's middle, and followed to the interface along any field there.", "check_against_measurements": {"summary": "The barriers were compared with published measurements on 249 pairs, whatever face was measured and with a pair's two barriers related by its measured gap, and were 0.45 eV off for electrons and 0.53 for holes (root mean square), with the largest misses on wide gaps. Their differences between two substrates under one metal beat predicting none, though for electrons only narrowly without the gaps of over 5 eV, but those between two metals on one substrate didn't: they were 0.44 eV off against 0.38, though 70% of those measured at 0.2 eV or more had the right sign. The works were compared with those of 62 pairs, mostly from liquid drops on ceramics or glass and then raised by 28% (the median by which the solid metals' calculated surface energies exceed their liquids' measured surface tensions), and were 0.76 J/m² too high on average, most of all on nitrides, SiC and diamond, and their differences were worse than predicting none (1.04 against 0.54 J/m²). The dipole is unchecked. Where two metals' barriers were calculated to differ by 0.65 eV or more, the measured difference was typically a third of that, so a ranking of metals is the calculation's, and may not hold in real contacts. The 25 electron barriers that were calculated at 0.6 eV or less, with 1.5 eV or more for holes, were 0.5 eV too low on average. About a fifth of the library was added after this comparison: most of its magnets, ordered alloys and semimetals, every crystal of over 24 atoms, and those with Pr, Nd or a noble gas. Eleven electron barriers with those metals, seven of them Cr's, were then 0.77 eV off, or 0.43 without Cr on BN, which was 2.2 eV too low. Three more were stopped unfinished.", "properties": {"electron barrier": {"bar": "missed, with an error in a change of substrate of 0.63 eV, against a bar of 0.40 and 1.31 for predicting no change", "least_change_taken_as_resolved": "0.65 eV"}, "hole barrier": {"bar": "missed, with an error in a change of substrate of 0.80 eV, against a bar of 0.40 and 1.71 for predicting no change", "least_change_taken_as_resolved": "0.8 eV"}}, "failed": {"a barrier's change between two metals on one substrate": "an error of 0.44 eV, against a bar of 0.40 and 0.38 for predicting no change", "work of separation": "an error in a change of 1.04 J/m², against a bar of 0.45 and 0.54 for predicting no change"}}, "known_limit": "Against measurements of liquid metals on crystals with a gap, this method's works of separation did worse than predicting no change. They are those of ideal, clean faces, and can be many times the measured ones, above all on diamond, SiC and nitrides. Our DFT code often warns that a k-mesh, which is shifted off Γ, lacks the crystal's symmetry. For 107 bulk crystals with that warning, the HSE06 gaps were within 0.1 eV of VASP's. Its effect on the slabs is untested.", "warnings": ["Nothing tests how far the two crystals would react in time, or whether this interface could be grown. Other faces, endings or oxygen contents can give very different values."], "substrate": {"formula": "K2PtS2", "space_group": "Immm", "lattice_lengths_A": [3.61, 7.057, 9.307], "face": "(011)", "cells_in_the_ending": 1, "outer_planes_before_relaxing": "K, S at 0.5 Å, Pt at 1.7 Å, S at 3.0 Å", "on_the_relaxed_bare_face": "each element's outermost atom lies at a depth of 0.0 Å for K, 0.3 Å for S and 1.6 Å for Pt", "hse06_gap_eV": 2.4, "r2scan_rvv10_gap_without_spin_orbit_coupling_eV": 1.49, "spin_orbit_coupling_included": true, "bare_ionisation_energy_eV": 3.67, "bare_electron_affinity_eV": 1.27}, "film": {"formula": "MgB2", "space_group": "P6/mmm", "lattice_lengths_A": [3.068, 3.068, 3.491], "face": "(10-10)", "cells_in_the_ending": 1, "outer_planes_before_relaxing": "B, B at 0.9 Å, Mg at 1.8 Å, B at 2.7 Å", "on_the_relaxed_bare_face": "each element's outermost atom lies at a depth of 0.0 Å for B and 1.5 Å for Mg", "note": "The lattice lengths are the unstrained crystal's, and the bare levels the strained film's.", "bare_work_function_eV": 4.66}, "fit": "6 cells of MgB₂(10-10) on 3 of K₂PtS₂(011), with [1-210] along [11-1], in 63.3 Å² and 150 atoms; the film is strained by +0.0% and −1.6% in the plane and +0.0% along its normal", "values": {"electron_barrier_eV": 0.55, "hole_barrier_eV": 1.86, "work_of_separation_J_per_m2": 1.07, "shortest_distance_across_A": 1.95, "interface_dipole_eV": 2.85}, "standard_errors": {}, "definitions": {"electron_barrier_eV": "The substrate's conduction edge less the Fermi level.", "hole_barrier_eV": "The Fermi level less the substrate's valence edge.", "work_of_separation_J_per_m2": "The energy to part the interface into two relaxed slabs, with the film still strained.", "shortest_distance_across_A": "The shortest distance between an atom of the substrate and one of the film.", "interface_dipole_eV": "How far joining raises the film's levels against the substrate's, from where a common vacuum level puts them."}, "search": ["the learned potential PET-MAD, with D3's dispersion, relaxed 32 placings of 2 pairs of endings, and has a work of separation of 1.52 J/m² for this one", "K₂PtS₂ ends, before relaxing and in one cell of its face, in K, S at 0.5 Å, Pt at 1.7 Å, S at 3.0 Å", "MgB₂ ends, before relaxing and in one cell of its face, in B, B at 0.9 Å, Mg at 1.8 Å, B at 2.7 Å"], "other_endings": ["in the same DFT with MgB₂ ending in Mg, B at 0.9 Å, B at 1.8 Å, Mg at 2.7 Å, which ranks 0.67 J/m² behind: electron barrier 0.67 eV, hole barrier 1.73 eV, dipole +1.91 eV and work of separation 0.39 J/m², with a bare work function of 3.85 eV for MgB₂ and Mg–S nearest across (its joined cell's furthest atom, of K, moved 0.59 Å)"], "bonding": "shortest distance across 1.95 Å (B–S, the film's atom first); contacts within 1.17 times their covalent radii and 0.7 Å of both atoms' shortest: B–S 4.7 per nm² at 1.95–1.99 Å, B–K 15.8 per nm² at 2.67–3.30 Å", "structure": {"cell_A": [[1.805, 5.84, 0.0], [-9.025, 5.84, 0.0], [0.0, 0.0, 48.0]], "symbols": "K S Pt S K K S Pt S K K S Pt S K K S Pt S K K S Pt S K K S Pt S K K S Pt S K K S Pt S K K S Pt S K K S Pt S K K S Pt S K K S Pt S K Mg B B Mg B B Mg B B Mg B B Mg B B Mg B B Mg B B Mg B B Mg B B Mg B B Mg B B Mg B B Mg B B Mg B B Mg B B Mg B B Mg B B Mg B B Mg B B Mg B B Mg B B Mg B B Mg B B Mg B B Mg B B Mg B B Mg B B Mg B B Mg B B Mg B B", "substrate_atoms": 60, "positions_from_the_learned_potential_A": [[-5.42, 7.13, 7.03], [-5.42, 3.86, 7.39], [-7.23, 4.74, 8.64], [-5.42, 5.67, 9.86], [-3.61, 8.32, 10.4], [-7.22, 5.43, 12.52], [-5.42, 8.06, 13.02], [-3.61, 8.99, 14.25], [-5.42, 9.92, 15.47], [-5.42, 6.71, 15.97], [-5.42, 3.86, 18.14], [-3.61, 6.49, 18.64], [-5.42, 7.42, 19.87], [-3.61, 8.34, 21.09], [-7.22, 5.14, 21.6], [-5.4, 8.03, 23.66], [-5.37, 4.89, 24.27], [-3.62, 5.68, 25.68], [-5.54, 6.33, 26.96], [-3.47, 9.12, 26.93], [-0.0, 1.29, 7.03], [-7.22, 9.7, 7.39], [-0.01, 4.74, 8.64], [-7.22, 11.51, 9.86], [-7.22, 8.32, 10.4], [-0.0, 5.43, 12.52], [-0.0, 2.22, 13.02], [-7.22, 8.99, 14.25], [-0.0, 4.08, 15.47], [-0.0, 0.87, 15.97], [-7.22, 9.7, 18.14], [-7.22, 6.49, 18.64], [-0.0, 1.58, 19.87], [-7.22, 8.34, 21.09], [-0.0, 5.14, 21.6], [-0.01, 2.2, 23.66], [-7.28, 10.71, 24.22], [-7.23, 5.61, 25.53], [-0.01, 0.72, 26.8], [-6.95, 9.07, 26.94], [-1.81, 7.13, 7.03], [-1.81, 3.86, 7.39], [-3.62, 4.74, 8.64], [-1.81, 5.67, 9.86], [-1.81, 2.48, 10.4], [-3.61, 5.43, 12.52], [-1.81, 8.06, 13.02], [-1.81, 3.15, 14.25], [-3.61, 4.08, 15.47], [-1.81, 6.71, 15.97], [-1.81, 3.86, 18.14], [-0.0, 6.49, 18.64], [-1.81, 7.42, 19.87], [-1.81, 2.5, 21.09], [-3.61, 5.14, 21.6], [-1.78, 8.09, 23.69], [-1.84, 4.97, 24.28], [0.0, 5.74, 25.56], [-1.79, 6.78, 26.76], [-1.52, 3.29, 26.93], [-6.83, 8.9, 40.97], [-5.63, 6.96, 40.04], [-5.18, 8.42, 39.27], [-7.28, 7.44, 38.33], [-5.18, 8.42, 37.47], [-4.73, 9.88, 36.62], [-6.83, 8.9, 35.73], [-5.63, 6.96, 34.84], [-5.18, 8.41, 33.96], [-7.29, 7.44, 33.12], [-5.16, 8.44, 32.23], [-4.73, 9.87, 31.29], [-6.85, 8.92, 30.59], [-5.57, 7.1, 29.67], [-5.11, 8.59, 29.2], [-3.52, 7.93, 40.97], [-2.32, 5.98, 40.04], [-1.87, 7.44, 39.27], [-3.98, 6.47, 38.33], [-1.87, 7.44, 37.47], [-3.23, 3.06, 36.62], [-3.52, 7.93, 35.73], [-2.32, 5.98, 34.84], [-1.87, 7.44, 33.96], [-3.97, 6.47, 33.12], [-1.85, 7.42, 32.17], [-3.22, 3.05, 31.29], [-3.41, 7.86, 30.46], [-2.36, 5.84, 29.59], [-1.85, 7.17, 28.69], [-7.74, 5.98, 40.97], [-4.73, 9.88, 40.04], [-6.08, 5.5, 39.27], [-6.38, 10.36, 38.33], [-6.08, 5.5, 37.47], [-5.63, 6.95, 36.62], [-7.74, 5.98, 35.73], [-4.73, 9.88, 34.84], [-6.08, 5.49, 33.96], [-6.38, 10.38, 33.1], [-6.09, 5.51, 32.2], [-5.62, 6.99, 31.4], [-7.7, 6.03, 30.44], [-6.47, 4.23, 29.38], [-5.93, 5.74, 28.76], [-4.43, 5.01, 40.97], [-3.22, 3.06, 40.04], [-2.77, 4.52, 39.27], [-4.88, 3.55, 38.33], [-2.78, 4.52, 37.47], [-2.32, 5.98, 36.62], [-4.43, 5.01, 35.73], [-3.23, 3.06, 34.84], [-2.77, 4.52, 33.96], [-4.88, 3.54, 33.09], [-2.79, 4.5, 32.21], [-2.32, 5.94, 31.36], [-4.49, 5.06, 30.53], [-3.25, 2.88, 29.34], [-2.88, 4.39, 29.09], [-1.12, 4.04, 40.97], [0.09, 2.09, 40.04], [0.54, 3.55, 39.27], [-1.57, 2.58, 38.33], [0.53, 3.55, 37.47], [0.98, 5.01, 36.62], [-1.12, 4.04, 35.73], [0.08, 2.09, 34.84], [0.54, 3.55, 33.96], [-1.57, 2.56, 33.1], [0.53, 3.55, 32.23], [0.98, 5.0, 31.33], [-1.14, 4.02, 30.55], [0.11, 2.08, 29.51], [0.53, 3.56, 29.12], [-0.21, 6.96, 40.97], [0.99, 5.01, 40.04], [-0.37, 0.63, 39.27], [-0.67, 5.5, 38.33], [-0.37, 0.63, 37.47], [0.08, 2.09, 36.62], [-0.22, 6.96, 35.73], [0.98, 5.01, 34.84], [-0.37, 0.63, 33.96], [-0.66, 5.5, 33.11], [-0.37, 0.63, 32.18], [0.08, 2.1, 31.34], [-0.2, 6.92, 30.39], [1.02, 5.02, 29.48], [-0.27, 0.61, 28.71]], "relaxed_positions_A": [[-5.42, 7.13, 7.03], [-5.42, 3.86, 7.39], [-7.23, 4.74, 8.64], [-5.42, 5.67, 9.86], [-3.61, 8.32, 10.4], [-7.22, 5.43, 12.52], [-5.42, 8.06, 13.02], [-3.61, 8.99, 14.25], [-5.42, 9.92, 15.47], [-5.42, 6.71, 15.97], [-5.42, 3.86, 18.14], [-3.61, 6.49, 18.64], [-5.42, 7.42, 19.87], [-3.61, 8.34, 21.09], [-7.22, 5.14, 21.6], [-5.41, 8.04, 23.74], [-5.39, 4.9, 24.25], [-3.63, 5.74, 25.63], [-5.55, 6.35, 26.94], [-3.46, 9.15, 26.94], [-0.0, 1.29, 7.03], [-7.22, 9.7, 7.39], [-0.01, 4.74, 8.64], [-7.22, 11.51, 9.86], [-7.22, 8.32, 10.4], [0.0, 5.43, 12.52], [0.0, 2.22, 13.02], [-7.22, 8.99, 14.25], [0.0, 4.08, 15.47], [0.0, 0.87, 15.97], [-7.22, 9.7, 18.14], [-7.22, 6.49, 18.64], [0.0, 1.58, 19.87], [-7.22, 8.34, 21.09], [0.0, 5.14, 21.6], [-0.02, 2.22, 23.74], [-7.29, 10.72, 24.2], [-7.24, 5.64, 25.51], [-0.01, 0.74, 26.79], [-6.97, 9.1, 26.94], [-1.81, 7.13, 7.03], [-1.81, 3.86, 7.39], [-3.62, 4.74, 8.64], [-1.81, 5.67, 9.86], [-1.81, 2.48, 10.4], [-3.61, 5.43, 12.52], [-1.81, 8.06, 13.02], [-1.81, 3.15, 14.25], [-3.61, 4.08, 15.47], [-1.81, 6.71, 15.97], [-1.81, 3.86, 18.14], [0.0, 6.49, 18.64], [-1.81, 7.42, 19.87], [-1.81, 2.5, 21.09], [-3.61, 5.14, 21.6], [-1.79, 8.12, 23.74], [-1.84, 5.02, 24.23], [-0.01, 5.79, 25.54], [-1.79, 6.82, 26.75], [-1.53, 3.34, 26.93], [-6.82, 8.91, 41.04], [-5.61, 6.96, 40.11], [-5.16, 8.42, 39.34], [-7.27, 7.45, 38.4], [-5.17, 8.42, 37.54], [-4.71, 9.88, 36.69], [-6.82, 8.91, 35.8], [-5.62, 6.96, 34.91], [-5.16, 8.42, 34.03], [-7.28, 7.45, 33.16], [-5.15, 8.45, 32.26], [-4.71, 9.9, 31.36], [-6.82, 8.93, 30.59], [-5.55, 7.09, 29.66], [-5.11, 8.56, 29.16], [-3.51, 7.94, 41.04], [-2.3, 5.99, 40.11], [-1.85, 7.45, 39.34], [-3.96, 6.48, 38.4], [-1.86, 7.45, 37.54], [-3.21, 3.07, 36.69], [-3.51, 7.94, 35.8], [-2.31, 5.99, 34.91], [-1.86, 7.45, 34.03], [-3.96, 6.48, 33.15], [-1.85, 7.43, 32.22], [-3.22, 3.05, 31.35], [-3.41, 7.88, 30.48], [-2.33, 5.86, 29.59], [-1.83, 7.2, 28.7], [-7.72, 5.99, 41.04], [-4.71, 9.88, 40.11], [-6.07, 5.5, 39.34], [-6.37, 10.37, 38.4], [-6.07, 5.5, 37.54], [-5.62, 6.96, 36.69], [-7.72, 5.99, 35.8], [-4.72, 9.88, 34.91], [-6.07, 5.5, 34.03], [-6.37, 10.38, 33.15], [-6.07, 5.52, 32.24], [-5.61, 7.0, 31.43], [-7.69, 6.03, 30.44], [-6.46, 4.21, 29.4], [-5.91, 5.72, 28.76], [-4.41, 5.02, 41.04], [-3.21, 3.07, 40.11], [-2.76, 4.53, 39.34], [-4.86, 3.56, 38.4], [-2.76, 4.53, 37.54], [-2.31, 5.99, 36.69], [-4.41, 5.02, 35.8], [-3.21, 3.07, 34.91], [-2.76, 4.53, 34.03], [-4.87, 3.55, 33.14], [-2.78, 4.51, 32.25], [-2.32, 5.95, 31.39], [-4.47, 5.06, 30.54], [-3.24, 2.9, 29.36], [-2.85, 4.42, 29.09], [-1.1, 4.04, 41.04], [0.1, 2.1, 40.11], [0.55, 3.56, 39.34], [-1.55, 2.59, 38.4], [0.55, 3.56, 37.54], [1.0, 5.02, 36.69], [-1.1, 4.04, 35.8], [0.1, 2.1, 34.91], [0.55, 3.55, 34.03], [-1.56, 2.57, 33.15], [0.54, 3.56, 32.25], [1.0, 5.01, 31.37], [-1.13, 4.02, 30.57], [0.12, 2.09, 29.51], [0.54, 3.58, 29.12], [-0.2, 6.96, 41.04], [1.0, 5.02, 40.11], [-0.35, 0.64, 39.34], [-0.65, 5.51, 38.4], [-0.35, 0.64, 37.54], [0.1, 2.1, 36.69], [-0.2, 6.96, 35.8], [1.0, 5.02, 34.91], [-0.35, 0.63, 34.03], [-0.65, 5.5, 33.15], [-0.35, 0.64, 32.22], [0.1, 2.1, 31.38], [-0.18, 6.92, 30.4], [1.04, 5.03, 29.48], [-0.25, 0.62, 28.73]], "largest_force_eV_per_A": 0.047}, "run_times": ["structure search with the learned potential PET-MAD and D3 (150 atoms): 454 s on 16 vCPUs (AMD EPYC).", "r²SCAN+rVV10 potentials and edges of a bulk crystal in our DFT code (5 atoms): 10 s on 16 vCPUs (Intel Xeon).", "HSE06 band edges of a bulk crystal in our DFT code (5 atoms): 16 s on 16 vCPUs (Intel Xeon).", "r²SCAN+rVV10 relaxation of a slab in our DFT code, 5 runs (60 to 150 atoms): 60 to 730 s each on 16 vCPUs (AMD EPYC).", "r²SCAN+rVV10 single point of a slab in our DFT code, 5 runs (60 to 150 atoms): 63 to 267 s each on 16 vCPUs (AMD EPYC)."]}